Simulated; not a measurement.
{"series": "Defects on a site of O in α-Al2O3, at the charge +1", "what_changes": "the guest", "about": "These values are gathered from the members' own records, and the series may have further members that aren't given here. A pair of members is compared in the methods that have both. The methods disagree on it if two put it in opposite orders, each by more than any stated margin, and it's otherwise too close to tell if one is within that margin. Signs are counted likewise. A percentage is null where the mean size is within the margin. Agreement between methods doesn't show that they're right.", "quantities": [{"quantity": "the relaxation volume with the Fermi level tied to the conduction band's edge, in Å³", "methods_and_checks": ["Plane-wave PAW DFT, from supercells' stresses, with each method on its own lattice. Against measurements, and as a share of their mean size, HSE06 missed the volumes of 12 dopants in Si, Ge, GaAs and diamond by 20% on average, the pressure shifts of 16 levels in Si, Ge, GaAs and InP by 19%, and the traceless dipoles of 6 defects in Si and diamond by 26%, with every clear sign right. Most of those levels' shifts are largely the band's own. No other host was checked, and so no oxide or nitride."], "members": [{"member": "As on a site of O", "HSE06": 27.7, "DD-r²SCAN": 27.1, "r²SCAN": 27.6}, {"member": "Br on a site of O", "HSE06": 24.5, "DD-r²SCAN": 24.1, "r²SCAN": 24.6}, {"member": "Cl on a site of O", "HSE06": 19.7, "DD-r²SCAN": 19.4, "r²SCAN": 19.7}, {"member": "F on a site of O", "HSE06": 9.9, "DD-r²SCAN": 9.5, "r²SCAN": 9.7}, {"member": "N on a site of O", "HSE06": 11.9, "DD-r²SCAN": 11.6, "r²SCAN": 11.8}, {"member": "P on a site of O", "HSE06": 24.4, "DD-r²SCAN": 24.0, "r²SCAN": 24.4}, {"member": "a vacancy of O", "HSE06": 9.0, "DD-r²SCAN": 8.7, "r²SCAN": 8.8}], "agreement": {"margin": 0.7, "all methods": {"on_each_member's_sign": {"agree": 7, "disagree": 0}, "on_each_pair's_order": {"agree": 20, "disagree": 0, "too_close_to_tell": 1}}, "DD-r²SCAN against HSE06": {"on_each_member's_sign": {"agree": 7, "disagree": 0}, "on_each_pair's_order": {"agree": 20, "disagree": 0, "too_close_to_tell": 1}, "mean_difference": -0.386, "mean_absolute_difference_as_percent_of_the_mean_size": 2.1, "mean_absolute_difference_in_changes_between_members_as_percent_of_their_mean_size": 1.2}, "r²SCAN against HSE06": {"on_each_member's_sign": {"agree": 7, "disagree": 0}, "on_each_pair's_order": {"agree": 20, "disagree": 0, "too_close_to_tell": 1}, "mean_difference": -0.0714, "mean_absolute_difference_as_percent_of_the_mean_size": 0.6, "mean_absolute_difference_in_changes_between_members_as_percent_of_their_mean_size": 1.4}}}]}